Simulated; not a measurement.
{"formula": "Hf2Mn3Ga", "space_group": "P6_3/mmc", "property": "magnetic ground state among collinear orders", "method": {"name": "r²SCAN", "program": "dft", "known_error": "On metals of V to Ni other than oxides and halides in our tests, it told rightly whether a magnet has a net moment or is an antiferromagnet in 82 of 96, made strong magnets' net moments 14% too large on average, and gave moments to 13 of 22 that have no magnetic order. Its competing phases and elements may have used any of our builds. Put on one zero, their energies agreed within 0.13 meV per atom in nine of ten, but about one magnetic run in fifty ended in another state."}, "notes": ["The moments are spins alone, and a site's is that within a sphere whose radius is about 0.4 of its atom's shortest bond.", "The values with spin–orbit coupling rest on a further run, with no atom moved and the spins started along c. All the others leave it out.", "Plain r²SCAN's moments in the antiferromagnetic metals that we tested were about right where the measured ones are large, but 1 to 2 μB too high where those are about 2 μB or less. Plain r²SCAN also gives moments, small or large, to many metals that have no magnetic order.", "r²SCAN's large moments on Mn made several metals' volumes over 5% too large in our tests."], "caution": "Some of these results are doubtful; see the notes after them.", "values": {"magnetic_order": "antiferromagnetic", "kind_of_order_is_decided_in_this_method": true, "net_moment_μB_per_formula_unit": 0.0, "site_moments_μB": {"Hf": [0.37, -0.37], "Mn": [3.31, -3.31, 3.22, -3.22]}, "with_spin_orbit": {"sizes_of_spin_moments_μB": {"Hf": 0.37, "Mn": 3.27}}, "without_it_on_the_same_k_points": {"sizes_of_spin_moments_μB": {"Hf": 0.37, "Mn": 3.28}}, "list_of_orders": [{"order": "the ground state's order (spins opposed in none of the Mn–Mn pairs at 2.55 Å, 2/3 at 2.71 Å, 1/3 at 4.43 Å and 1/3 at 5.11 Å)", "energy_meV_per_magnetic_atom": -34}, {"order": "parallel spins on Mn with Hf opposed", "energy_meV_per_magnetic_atom": 0}, {"order": "spins opposed in 1/3 of the Mn–Mn pairs at 2.55 Å, 1/3 at 2.71 Å, 1/3 at 4.43 Å and 1/3 at 5.11 Å", "energy_meV_per_magnetic_atom": 1.9}, {"order": "spins opposed in 2/3 of the Mn–Mn pairs at 2.55 Å, 2/3 at 2.71 Å, 1/3 at 4.43 Å and all at 5.11 Å", "energy_meV_per_magnetic_atom": 2.8}]}, "structure": {"cell": {"a": 5.24, "c": 8.256}, "sites": [["Hf", "4f", "1/3", "2/3", 0.0551], ["Mn", "6h", 0.8295, 0.659, 0.25], ["Ga", "2a", 0, 0, 0]], "relaxed_in": "r²SCAN", "starting_structure": "a guess, made by putting other elements into a structure that a learned potential had relaxed, and scaling its cell"}, "ground_state": {"method": "r²SCAN", "program": "dft", "energy_above_hull_meV_per_atom": 0}, "notes_on_the_results": {"notes": ["By their coarse meshes of k-points, the list's energies can be several meV off.", "Spins are parallel out to 2.56 Å, and opposed in 2/3 of the Mn–Mn pairs at 2.68 Å.", "This is the lowest state found from 14 collinear starts. The list's distances and energies, per Mn, are from rougher runs with fewer k-points, on the structure relaxed from parallel spins. With the two compared states relaxed and with the full k-points, this state lies 44 meV per Mn below the state whose large Mn spins are parallel. The list leaves out further states, from +3.9 up.", "In its magnetic order, a distortion shifts atoms by up to 0.05 Å, which is averaged out in the structure that is given."]}}